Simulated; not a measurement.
{"material": "Fm-3m Co₂MnSi(110) on P4mm BaTiO₃(110)", "family": "metals on semiconductors and insulators", "design": {"substrate": "BaTiO3", "film": "Co2MnSi", "fit": 1}, "method": "One abrupt interface between two stoichiometric slabs in vacuum, at 0 K, with the film strained to the substrate. Indices are on the axes of each space group's standard setting. Each crystal was relaxed beforehand in r²SCAN+rVV10 in VASP. The learned potential PET-MAD ranked its faces and endings, and with D3 chose the arrangement, and but for magnetic metals and some other magnets set the film's thinning and inner displacements and each slab's far face, which DFT holds as they are. r²SCAN+rVV10 in our DFT code (PAW, 480 eV, dipole correction) relaxed up to 6 Å on each side of the interface, and the same atoms of each slab alone, for up to three pairs of endings. The values are those of the pair with the highest work of separation less the cost of its two cuts, which is the potential's less what the bare slabs gain in DFT. Band edges are those of the unstrained bulk crystals in HSE06, plus any spin–orbit shift from r²SCAN in VASP, lined up by the atoms' potentials in each slab's middle, and followed to the interface along any field there.", "check_against_measurements": {"summary": "The barriers were compared with published measurements on 249 pairs, whatever face was measured and with a pair's two barriers related by its measured gap, and were 0.45 eV off for electrons and 0.53 for holes (root mean square), with the largest misses on wide gaps. Their differences between two substrates under one metal beat predicting none, though for electrons only narrowly without the gaps of over 5 eV, but those between two metals on one substrate didn't: they were 0.44 eV off against 0.38, though 70% of those measured at 0.2 eV or more had the right sign. The works were compared with those of 62 pairs, mostly from liquid drops on ceramics or glass and then raised by 28% (the median by which the solid metals' calculated surface energies exceed their liquids' measured surface tensions), and were 0.76 J/m² too high on average, most of all on nitrides, SiC and diamond, and their differences were worse than predicting none (1.04 against 0.54 J/m²). The dipole is unchecked. Where two metals' barriers were calculated to differ by 0.65 eV or more, the measured difference was typically a third of that, so a ranking of metals is the calculation's, and may not hold in real contacts. The 25 electron barriers that were calculated at 0.6 eV or less, with 1.5 eV or more for holes, were 0.5 eV too low on average. About a fifth of the library was added after this comparison: most of its magnets, ordered alloys and semimetals, every crystal of over 24 atoms, and those with Pr, Nd or a noble gas. Eleven electron barriers with those metals, seven of them Cr's, were then 0.77 eV off, or 0.43 without Cr on BN, which was 2.2 eV too low. Three more were stopped unfinished.", "properties": {"electron barrier": {"bar": "missed, with an error in a change of substrate of 0.63 eV, against a bar of 0.40 and 1.31 for predicting no change", "least_change_taken_as_resolved": "0.65 eV"}, "hole barrier": {"bar": "missed, with an error in a change of substrate of 0.80 eV, against a bar of 0.40 and 1.71 for predicting no change", "least_change_taken_as_resolved": "0.8 eV"}}, "failed": {"a barrier's change between two metals on one substrate": "an error of 0.44 eV, against a bar of 0.40 and 0.38 for predicting no change", "work of separation": "an error in a change of 1.04 J/m², against a bar of 0.45 and 0.54 for predicting no change"}}, "known_limit": "Against measurements of liquid metals on crystals with a gap, this method's works of separation did worse than predicting no change. They are those of ideal, clean faces, and can be many times the measured ones, above all on diamond, SiC and nitrides.", "warnings": ["Nothing tests how far the two crystals would react in time, or whether this interface could be grown. Other faces, endings or oxygen contents can give very different values."], "caution": "Some of these results are doubtful; see the notes after them.", "substrate": {"formula": "BaTiO3", "space_group": "P4mm", "lattice_lengths_A": [3.976, 3.976, 4.038], "face": "(110)", "cells_in_the_ending": 1, "outer_planes_before_relaxing": "O, BaTiO at 1.4 Å, O₂ at 2.8 Å (the cut goes through a plane of O₂, and leaves it partly filled, with O)", "on_the_relaxed_bare_face": "each element's outermost atom lies at a depth of 0.0 Å for O, 1.0 Å for Ba and 1.2 Å for Ti", "hse06_gap_eV": 3.28, "r2scan_rvv10_gap_without_spin_orbit_coupling_eV": 2.21, "spin_orbit_coupling_included": true, "bare_ionisation_energy_eV": 6.91, "bare_electron_affinity_eV": 3.62}, "film": {"formula": "Co2MnSi", "space_group": "Fm-3m", "lattice_lengths_A": [5.573, 5.573, 5.573], "face": "(110)", "cells_in_the_ending": 1, "outer_planes_before_relaxing": "Co₂MnSi, Co₂MnSi at 2.0 Å", "on_the_relaxed_bare_face": "each element's outermost atom lies at a depth of 0.0 Å for Mn, 0.1 Å for Co and 0.2 Å for Si", "note": "The lattice lengths are the unstrained crystal's, and the bare levels the strained film's.", "bare_work_function_eV": 4.75}, "fit": "1 cell of Co₂MnSi(110) on 1 of BaTiO₃(110), with [1-10] along [001], in 22.7 Å² and 59 atoms; the film is strained by +2.5% and +0.9% in the plane and −1.8% along its normal", "values": {"electron_barrier_eV": 0.08, "hole_barrier_eV": 3.21, "work_of_separation_J_per_m2": 1.35, "shortest_distance_across_A": 1.87, "interface_dipole_eV": 1.05}, "standard_errors": {"electron_barrier_eV": 0.2, "hole_barrier_eV": 0.2, "interface_dipole_eV": 0.2}, "definitions": {"electron_barrier_eV": "The substrate's conduction edge less the Fermi level.", "hole_barrier_eV": "The Fermi level less the substrate's valence edge.", "work_of_separation_J_per_m2": "The energy to part the interface into two relaxed slabs, with the film still strained.", "shortest_distance_across_A": "The shortest distance between an atom of the substrate and one of the film.", "interface_dipole_eV": "How far joining raises the film's levels against the substrate's, from where a common vacuum level puts them.", "standard_errors": "Rough allowances for tied endings, a field in a slab, charge in r²SCAN's bands or a semimetal's gap on the k-mesh. They aren't statistical, and leave out the method's own error."}, "search": ["the learned potential PET-MAD, with D3's dispersion, relaxed 32 placings, and has a work of separation of 1.57 J/m² for this one", "BaTiO₃ ends, before relaxing and in one cell of its face, in O, BaTiO at 1.4 Å, O₂ at 2.8 Å (the cut goes through a plane of O₂, and leaves it partly filled, with O)", "Co₂MnSi ends, before relaxing and in one cell of its face, in Co₂MnSi, Co₂MnSi at 2.0 Å", "the potential has no spin, and was given Ni in place of Co", "in the search, ferromagnetic Co₂MnSi kept its bulk's structure throughout"], "other_endings": [], "bonding": "shortest distance across 1.87 Å (Mn–O, the film's atom first); contacts within 1.17 times their covalent radii and 0.7 Å of both atoms' shortest: Mn–O 4.4 per nm² at 1.87 Å, Co–Ba 4.4 per nm² at 3.14 Å", "structure": {"cell_A": [[4.038, 0.0, 0.0], [0.0, 5.623, 0.0], [0.0, 0.0, 44.8]], "symbols": "O Ba Ti O O O Ba Ti O O O Ba Ti O O O Ba Ti O O O Ba Ti O O O Ba Ti O O O Ba Ti O O Co Co Mn Si Co Co Mn Si Co Co Mn Si Co Co Mn Si Co Co Mn Si Co Co Mn Si", "substrate_atoms": 35, "positions_from_the_learned_potential_A": [[1.97, 1.4, 6.98], [4.04, 5.62, 8.0], [2.06, 2.59, 8.24], [3.96, 2.93, 8.16], [1.96, 4.35, 9.49], [1.98, 1.46, 9.65], [0.02, 2.79, 11.0], [2.1, 5.54, 10.96], [3.95, 5.61, 10.95], [1.97, 1.41, 12.38], [1.97, 4.22, 12.38], [0.01, 0.0, 13.79], [2.09, 2.81, 13.79], [3.95, 2.81, 13.79], [1.97, 4.22, 15.19], [1.97, 1.41, 15.19], [0.01, 2.81, 16.6], [2.09, 0.0, 16.6], [3.95, 0.0, 16.6], [1.97, 1.41, 18.01], [1.97, 4.22, 18.01], [0.01, 0.0, 19.41], [2.09, 2.81, 19.41], [3.95, 2.81, 19.41], [1.98, 4.24, 20.87], [1.97, 1.43, 20.83], [0.02, 2.83, 22.2], [2.09, 5.6, 22.22], [3.94, 0.03, 22.26], [1.98, 1.49, 23.61], [1.95, 4.37, 23.74], [4.03, 0.05, 25.17], [2.08, 2.73, 24.93], [3.94, 2.95, 25.01], [1.95, 1.54, 26.31], [1.94, 2.91, 37.82], [1.94, 0.09, 37.82], [3.96, 4.31, 37.82], [3.96, 1.5, 37.82], [3.96, 0.09, 35.89], [3.96, 2.91, 35.89], [1.94, 1.5, 35.89], [1.94, 4.31, 35.89], [1.94, 2.91, 33.95], [1.94, 0.09, 33.95], [3.96, 4.31, 33.95], [3.96, 1.5, 33.95], [3.96, 0.09, 32.02], [3.96, 2.91, 32.02], [1.94, 1.5, 32.02], [1.94, 4.31, 32.02], [1.94, 2.91, 30.08], [1.94, 0.09, 30.08], [3.96, 4.31, 30.08], [3.96, 1.5, 30.08], [3.96, 0.09, 28.15], [3.96, 2.91, 28.15], [1.94, 1.5, 28.15], [1.94, 4.31, 28.15]], "relaxed_positions_A": [[1.97, 1.4, 6.98], [4.04, 5.62, 8.0], [2.06, 2.59, 8.24], [3.96, 2.93, 8.16], [1.96, 4.35, 9.49], [1.98, 1.46, 9.65], [0.02, 2.79, 11.0], [2.1, 5.54, 10.96], [3.95, 5.61, 10.95], [1.97, 1.41, 12.38], [1.97, 4.22, 12.38], [0.01, 0.0, 13.79], [2.09, 2.81, 13.79], [3.95, 2.81, 13.79], [1.97, 4.22, 15.19], [1.97, 1.41, 15.19], [0.01, 2.81, 16.6], [2.09, 0.0, 16.6], [3.95, 0.0, 16.6], [1.97, 1.41, 18.01], [1.97, 4.22, 18.01], [0.01, 0.0, 19.41], [2.09, 2.81, 19.41], [3.95, 2.81, 19.41], [1.98, 4.24, 20.86], [1.97, 1.43, 20.81], [0.01, 2.83, 22.2], [2.09, 5.6, 22.22], [3.94, 0.03, 22.25], [1.97, 1.51, 23.56], [1.94, 4.37, 23.74], [4.02, 0.04, 25.18], [2.08, 2.73, 24.91], [3.94, 2.94, 25.0], [1.95, 1.46, 26.22], [1.92, 2.91, 37.96], [1.92, 0.1, 37.96], [3.94, 4.32, 37.96], [3.94, 1.51, 37.96], [3.94, 0.1, 36.02], [3.94, 2.91, 36.02], [1.92, 1.51, 36.02], [1.92, 4.32, 36.02], [1.92, 2.91, 34.09], [1.92, 0.1, 34.09], [3.94, 4.32, 34.09], [3.94, 1.51, 34.09], [3.94, 0.12, 32.13], [3.94, 2.89, 32.14], [1.92, 1.51, 32.14], [1.92, 4.32, 32.13], [1.92, 2.89, 30.17], [1.92, 0.13, 30.19], [3.94, 4.3, 30.2], [3.94, 1.52, 30.14], [3.94, 0.03, 28.32], [3.94, 2.99, 28.2], [1.93, 1.5, 28.09], [1.92, 4.34, 28.34]], "largest_force_eV_per_A": 0.061}, "notes_on_the_results": {"warnings": ["BaTiO₃'s bare levels, and so the dipole, are those of its partly filled plane, and may be far from a real surface's. So may the line-up, where the crystals hardly bond.", "The Fermi level has reached r²SCAN's own conduction band, whose carriers hold it back, so the barriers are less sure. The edges are read just behind the relaxed atoms."]}, "run_times": ["structure search with the learned potential PET-MAD and D3 (59 atoms): 105 s on 16 vCPUs (Intel Xeon).", "r²SCAN+rVV10 potentials and edges of a bulk crystal in our DFT code (5 atoms): 7 s on 16 vCPUs (Intel Xeon).", "HSE06 band edges of a bulk crystal in our DFT code (5 atoms): 14 s on 16 vCPUs (Intel Xeon).", "r²SCAN+rVV10 relaxation of a slab in our DFT code, 3 runs (24 to 59 atoms): 68 to 519 s each on 16 vCPUs (AMD EPYC, Intel Xeon).", "r²SCAN+rVV10 single point of a slab in our DFT code, 3 runs (24 to 59 atoms): 34 to 213 s each on 16 vCPUs (AMD EPYC, Intel Xeon)."]}